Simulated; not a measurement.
{"material": "Cmcm Zr₃AlN(021) on Pnna GeAsSe(001)", "family": "metals on semiconductors and insulators", "design": {"substrate": "GeAsSe", "film": "Zr3AlN", "fit": 1}, "method": "One abrupt interface between two stoichiometric slabs in vacuum, at 0 K, with the film strained to the substrate. Indices are on the axes of each space group's standard setting. Each crystal was relaxed beforehand in r²SCAN+rVV10 in VASP. The learned potential PET-MAD ranked its faces and endings, and with D3 chose the arrangement, and but for magnetic metals and some other magnets set the film's thinning and inner displacements and each slab's far face, which DFT holds as they are. r²SCAN+rVV10 in our DFT code (PAW, 480 eV, dipole correction) relaxed up to 6 Å on each side of the interface, and the same atoms of each slab alone, for up to three pairs of endings. The values are those of the pair with the highest work of separation less the cost of its two cuts, which is the potential's less what the bare slabs gain in DFT. Band edges are those of the unstrained bulk crystals in HSE06, plus any spin–orbit shift from r²SCAN in VASP, lined up by the atoms' potentials in each slab's middle, and followed to the interface along any field there.", "check_against_measurements": {"summary": "The barriers were compared with published measurements on 249 pairs, whatever face was measured and with a pair's two barriers related by its measured gap, and were 0.45 eV off for electrons and 0.53 for holes (root mean square), with the largest misses on wide gaps. Their differences between two substrates under one metal beat predicting none, though for electrons only narrowly without the gaps of over 5 eV, but those between two metals on one substrate didn't: they were 0.44 eV off against 0.38, though 70% of those measured at 0.2 eV or more had the right sign. The works were compared with those of 62 pairs, mostly from liquid drops on ceramics or glass and then raised by 28% (the median by which the solid metals' calculated surface energies exceed their liquids' measured surface tensions), and were 0.76 J/m² too high on average, most of all on nitrides, SiC and diamond, and their differences were worse than predicting none (1.04 against 0.54 J/m²). The dipole is unchecked. Where two metals' barriers were calculated to differ by 0.65 eV or more, the measured difference was typically a third of that, so a ranking of metals is the calculation's, and may not hold in real contacts. The 25 electron barriers that were calculated at 0.6 eV or less, with 1.5 eV or more for holes, were 0.5 eV too low on average. About a fifth of the library was added after this comparison: most of its magnets, ordered alloys and semimetals, every crystal of over 24 atoms, and those with Pr, Nd or a noble gas. Eleven electron barriers with those metals, seven of them Cr's, were then 0.77 eV off, or 0.43 without Cr on BN, which was 2.2 eV too low. Three more were stopped unfinished.", "properties": {"electron barrier": {"bar": "missed, with an error in a change of substrate of 0.63 eV, against a bar of 0.40 and 1.31 for predicting no change", "least_change_taken_as_resolved": "0.65 eV"}, "hole barrier": {"bar": "missed, with an error in a change of substrate of 0.80 eV, against a bar of 0.40 and 1.71 for predicting no change", "least_change_taken_as_resolved": "0.8 eV"}}, "failed": {"a barrier's change between two metals on one substrate": "an error of 0.44 eV, against a bar of 0.40 and 0.38 for predicting no change", "work of separation": "an error in a change of 1.04 J/m², against a bar of 0.45 and 0.54 for predicting no change"}}, "known_limit": "Against measurements of liquid metals on crystals with a gap, this method's works of separation did worse than predicting no change. They are those of ideal, clean faces, and can be many times the measured ones, above all on diamond, SiC and nitrides.", "warnings": ["Nothing tests how far the two crystals would react in time, or whether this interface could be grown. Other faces, endings or oxygen contents can give very different values."], "caution": "Some of these results are doubtful; see the notes after them.", "substrate": {"formula": "GeAsSe", "space_group": "Pnna", "lattice_lengths_A": [5.091, 10.189, 11.843], "face": "(001)", "cells_in_the_ending": 1, "outer_planes_before_relaxing": "As₂Se₂, Ge₃ at 1.6 Å, Ge at 1.8 Å", "on_the_relaxed_bare_face": "each element's outermost atom lies at a depth of 0.0 Å for Se, 0.3 Å for As and 1.5 Å for Ge", "hse06_gap_eV": 2.28, "r2scan_rvv10_gap_without_spin_orbit_coupling_eV": 1.83, "spin_orbit_coupling_included": true, "bare_ionisation_energy_eV": 6.04, "bare_electron_affinity_eV": 3.76}, "film": {"formula": "Zr3AlN", "space_group": "Cmcm", "lattice_lengths_A": [3.361, 11.527, 8.983], "face": "(021)", "cells_in_the_ending": 1, "outer_planes_before_relaxing": "Zr, Zr₂Al at 0.6 Å, N at 1.6 Å, Zr₂Al at 2.7 Å", "on_the_relaxed_bare_face": "each element's outermost atom lies at a depth of 0.0 Å for Zr, 0.2 Å for Al and 1.6 Å for N", "note": "The lattice lengths are the unstrained crystal's, and the bare levels the strained film's.", "bare_work_function_eV": 4.01}, "fit": "3 cells of Zr₃AlN(021) on 2 of GeAsSe(001), with [100] along [100], in 103.7 Å² and 186 atoms; the film is strained by +1.0% and −4.5% in the plane and +1.0% along its normal", "values": {"electron_barrier_eV": 1.21, "hole_barrier_eV": 1.07, "work_of_separation_J_per_m2": 2.45, "shortest_distance_across_A": 2.45, "interface_dipole_eV": -0.96}, "standard_errors": {}, "definitions": {"electron_barrier_eV": "The substrate's conduction edge less the Fermi level.", "hole_barrier_eV": "The Fermi level less the substrate's valence edge.", "work_of_separation_J_per_m2": "The energy to part the interface into two relaxed slabs, with the film still strained.", "shortest_distance_across_A": "The shortest distance between an atom of the substrate and one of the film.", "interface_dipole_eV": "How far joining raises the film's levels against the substrate's, from where a common vacuum level puts them."}, "search": ["the learned potential PET-MAD, with D3's dispersion, relaxed 30 placings of 3 pairs of endings, and has a work of separation of 2.48 J/m² for this one", "GeAsSe ends, before relaxing and in one cell of its face, in As₂Se₂, Ge₃ at 1.6 Å, Ge at 1.8 Å", "Zr₃AlN ends, before relaxing and in one cell of its face, in Zr, Zr₂Al at 0.6 Å, N at 1.6 Å, Zr₂Al at 2.7 Å"], "other_endings": ["in the same DFT with Zr₃AlN ending in N, Zr₂Al at 1.1 Å, Zr at 1.6 Å, N at 2.4 Å, which ranks 0.86 J/m² behind: electron barrier 1.04 eV, hole barrier 1.23 eV, dipole −0.60 eV and work of separation 1.65 J/m², with a bare work function of 4.21 eV for Zr₃AlN and Al–Se nearest across (its joined cell's furthest atom, of Se, moved 2.97 Å; less sure, for a rearranged joined cell and the start of a reaction or of mixing)", "in the same DFT with Zr₃AlN ending in N, Zr at 0.8 Å, Zr₂Al at 1.3 Å, N at 2.4 Å, which ranks 1.35 J/m² behind: electron barrier 1.09 eV, hole barrier 1.19 eV, dipole −0.47 eV and work of separation 1.10 J/m², with a bare work function of 4.38 eV for Zr₃AlN and N–Ge nearest across (its joined cell's furthest atom, of As, moved 1.29 Å; less sure, for a rearranged joined cell)"], "bonding": "shortest distance across 2.45 Å (Al–Se, the film's atom first); contacts within 1.17 times their covalent radii and 0.7 Å of both atoms' shortest: Al–Se 4.8 per nm² at 2.45–2.64 Å, Al–As 1.9 per nm² at 2.60–2.70 Å, Zr–As 10.6 per nm² at 2.61–3.06 Å, Al–Ge 1.0 per nm² at 2.63 Å, Zr–Se 11.6 per nm² at 2.64–2.99 Å, Zr–Ge 2.9 per nm² at 2.91–3.14 Å", "structure": {"cell_A": [[-10.182, 0.0, 0.0], [-5.091, -10.189, 0.0], [0.0, 0.0, 50.4]], "symbols": "Se Se As As Ge Ge Ge Ge As As Se Se Se Se As As Ge Ge Ge Ge As As Se Se Se Se As As Ge Ge Ge Ge As As Se Se Se Se As As Ge Ge Ge Ge As As Se Se Se Se As As Ge Ge Ge Ge As As Se Se Se Se As As Ge Ge Ge Ge As As Se Se Se Se As As Ge Ge Ge Ge As As Se Se Se Se As As Ge Ge Ge Ge As As Se Se N Zr Al Zr Zr N Zr Zr Al Zr N Zr Al Zr Zr N Zr Zr Al Zr N Zr Al Zr Zr N Zr Zr Al Zr N Zr Al Zr Zr N Zr Zr Al Zr N Zr Al Zr Zr N Zr Zr Al Zr N Zr Al Zr Zr N Zr Zr Al Zr N Zr Al Zr Zr N Zr Zr Al Zr N Zr Al Zr Zr N Zr Zr Al Zr N Zr Al Zr Zr N Zr Zr Al Zr", "substrate_atoms": 96, "positions_from_the_learned_potential_A": [[-5.44, -8.61, 7.01], [-7.28, -1.58, 7.0], [-9.78, -4.22, 7.28], [-8.03, -5.96, 7.28], [-1.27, -0.0, 8.49], [-8.66, -2.55, 8.68], [-9.15, -7.63, 8.68], [-6.36, -5.09, 8.88], [-9.78, -0.87, 10.09], [-8.04, -9.31, 10.08], [-5.46, -6.7, 10.36], [-7.26, -3.49, 10.36], [-9.82, -3.5, 12.98], [-8.0, -6.69, 12.98], [-5.49, -9.32, 13.22], [-7.24, -0.87, 13.22], [-8.91, -5.09, 14.47], [-6.59, -7.64, 14.64], [-6.14, -2.55, 14.64], [-3.82, 0.0, 14.82], [-5.49, -5.97, 16.07], [-7.24, -4.22, 16.07], [-9.82, -1.59, 16.31], [-8.0, -8.6, 16.31], [-5.46, -8.6, 18.9], [-7.27, -1.59, 18.9], [-9.78, -4.22, 19.14], [-8.04, -5.97, 19.14], [-1.27, 0.0, 20.39], [-8.69, -2.55, 20.57], [-9.13, -7.64, 20.57], [-6.36, -5.09, 20.74], [-9.78, -0.87, 21.99], [-8.04, -9.32, 21.99], [-5.46, -6.69, 22.23], [-7.27, -3.5, 22.23], [-9.18, -3.06, 25.26], [-7.99, -6.43, 25.12], [-5.7, -9.72, 24.8], [-6.92, -0.61, 24.67], [-8.55, -4.99, 26.95], [-7.11, -8.33, 26.33], [-5.53, -1.83, 26.29], [-8.97, -10.1, 26.66], [-5.98, -7.16, 28.17], [-6.42, -2.41, 28.48], [-9.84, -2.38, 28.58], [-6.54, -9.86, 29.72], [-10.53, -8.61, 7.01], [-2.19, -1.58, 7.0], [-4.69, -4.22, 7.28], [-13.13, -5.96, 7.28], [-6.36, -0.0, 8.49], [-3.57, -2.55, 8.68], [-4.06, -7.63, 8.68], [-11.45, -5.09, 8.88], [-4.69, -0.87, 10.09], [-13.13, -9.31, 10.08], [-10.56, -6.7, 10.36], [-2.17, -3.49, 10.36], [-4.73, -3.5, 12.98], [-13.09, -6.69, 12.98], [-10.58, -9.32, 13.22], [-2.15, -0.87, 13.22], [-3.82, -5.09, 14.47], [-11.68, -7.64, 14.64], [-11.23, -2.55, 14.64], [-8.91, 0.0, 14.82], [-10.58, -5.97, 16.07], [-2.15, -4.22, 16.07], [-4.73, -1.59, 16.31], [-13.09, -8.6, 16.31], [-10.55, -8.6, 18.9], [-2.18, -1.59, 18.9], [-4.69, -4.22, 19.14], [-13.13, -5.97, 19.14], [-6.36, 0.0, 20.39], [-3.6, -2.55, 20.57], [-4.04, -7.64, 20.57], [-11.46, -5.09, 20.74], [-4.69, -0.87, 21.99], [-13.13, -9.32, 21.99], [-10.55, -6.69, 22.23], [-2.18, -3.5, 22.23], [-4.92, -3.89, 25.33], [-3.74, -7.0, 25.34], [-10.5, -8.89, 25.02], [-2.41, -1.21, 24.93], [-4.27, -5.4, 27.11], [-11.89, -7.5, 26.45], [-11.41, -2.93, 26.25], [-8.9, -0.59, 26.17], [-9.56, -7.55, 28.46], [-11.37, -5.23, 27.29], [-2.98, -2.56, 28.53], [-12.87, -8.62, 28.54], [-9.7, -6.57, 43.4], [-9.71, -8.53, 42.99], [-4.61, -3.05, 42.57], [-2.91, -0.82, 42.1], [-8.0, -5.94, 42.43], [-9.7, -9.86, 41.19], [-2.91, -3.62, 40.26], [-8.01, -8.7, 40.24], [-9.7, -6.46, 40.01], [-4.61, -1.11, 39.47], [-4.61, -3.24, 38.8], [-8.0, -5.35, 38.03], [-8.0, -10.17, 37.58], [-9.7, -7.93, 37.37], [-2.91, -2.82, 37.33], [-8.0, -6.84, 36.34], [-4.61, -0.67, 35.35], [-9.7, -5.75, 35.31], [-4.61, -3.51, 35.1], [-7.99, -8.33, 34.63], [-2.92, -0.24, 33.86], [-2.93, -2.37, 33.23], [-9.65, -7.19, 32.71], [-8.01, -4.96, 32.43], [-9.71, -10.04, 32.31], [-6.32, -3.81, 31.47], [-7.87, -7.61, 30.5], [-4.64, -2.54, 30.56], [-9.18, -9.95, 29.28], [-9.76, -5.01, 29.58], [-6.31, -6.57, 43.4], [-6.31, -8.53, 42.99], [-11.4, -3.05, 42.57], [-9.7, -0.82, 42.1], [-4.61, -5.94, 42.43], [-6.31, -9.86, 41.19], [-9.7, -3.62, 40.26], [-4.61, -8.7, 40.24], [-6.31, -6.46, 40.01], [-1.21, -1.11, 39.47], [-11.4, -3.24, 38.8], [-4.61, -5.35, 38.03], [-14.79, -10.17, 37.58], [-6.31, -7.93, 37.37], [-9.7, -2.82, 37.33], [-4.61, -6.84, 36.34], [-1.21, -0.67, 35.35], [-6.31, -5.75, 35.31], [-11.4, -3.51, 35.1], [-4.59, -8.32, 34.65], [-9.71, -0.25, 33.89], [-9.72, -2.38, 33.25], [-6.25, -7.21, 32.72], [-4.64, -4.97, 32.37], [-6.28, -10.03, 32.41], [-2.94, -3.8, 31.47], [-4.61, -7.78, 30.38], [-1.3, -2.45, 30.61], [-9.23, -0.27, 29.95], [-6.38, -4.92, 29.5], [-13.1, -6.57, 43.4], [-13.1, -8.53, 42.99], [-8.0, -3.05, 42.57], [-6.31, -0.82, 42.1], [-11.4, -5.94, 42.43], [-13.1, -9.86, 41.19], [-6.31, -3.62, 40.26], [-11.4, -8.7, 40.24], [-13.1, -6.46, 40.01], [-8.0, -1.11, 39.47], [-8.0, -3.24, 38.8], [-11.4, -5.35, 38.03], [-11.4, -10.17, 37.58], [-13.09, -7.93, 37.37], [-6.31, -2.82, 37.33], [-11.4, -6.84, 36.34], [-8.0, -0.67, 35.35], [-2.91, -5.75, 35.31], [-8.0, -3.51, 35.1], [-11.4, -8.31, 34.6], [-6.28, -0.25, 33.86], [-6.3, -2.38, 33.23], [-13.12, -7.2, 32.63], [-11.41, -4.94, 32.43], [-13.1, -10.06, 32.44], [-9.76, -3.79, 31.5], [-11.3, -7.74, 30.54], [-8.05, -2.62, 30.64], [-6.53, -0.36, 30.08], [-2.86, -5.06, 29.59]], "relaxed_positions_A": [[-5.44, -8.61, 7.01], [-7.28, -1.58, 7.0], [-9.78, -4.22, 7.28], [-8.03, -5.96, 7.28], [-1.27, 0.0, 8.49], [-8.66, -2.55, 8.68], [-9.15, -7.63, 8.68], [-6.36, -5.09, 8.88], [-9.78, -0.87, 10.09], [-8.04, -9.31, 10.08], [-5.46, -6.7, 10.36], [-7.26, -3.49, 10.36], [-9.82, -3.5, 12.98], [-8.0, -6.69, 12.98], [-5.49, -9.32, 13.22], [-7.24, -0.87, 13.22], [-8.91, -5.09, 14.47], [-6.59, -7.64, 14.64], [-6.14, -2.55, 14.64], [-3.82, 0.0, 14.82], [-5.49, -5.97, 16.07], [-7.24, -4.22, 16.07], [-9.82, -1.59, 16.31], [-8.0, -8.6, 16.31], [-5.46, -8.6, 18.9], [-7.27, -1.59, 18.9], [-9.78, -4.22, 19.14], [-8.04, -5.97, 19.14], [-1.27, 0.0, 20.39], [-8.69, -2.55, 20.57], [-9.13, -7.64, 20.57], [-6.36, -5.09, 20.74], [-9.78, -0.87, 21.99], [-8.04, -9.32, 21.99], [-5.46, -6.69, 22.23], [-7.27, -3.5, 22.23], [-9.36, -3.17, 25.24], [-8.04, -6.48, 25.14], [-5.77, -9.82, 24.87], [-7.01, -0.66, 24.73], [-8.65, -5.02, 26.95], [-7.18, -8.37, 26.38], [-5.61, -1.87, 26.35], [-9.03, -10.17, 26.67], [-5.96, -7.17, 28.17], [-6.35, -2.56, 28.56], [-9.69, -2.36, 28.63], [-6.45, -9.81, 29.67], [-10.53, -8.61, 7.01], [-2.19, -1.58, 7.0], [-4.69, -4.22, 7.28], [-13.13, -5.96, 7.28], [-6.36, 0.0, 8.49], [-3.57, -2.55, 8.68], [-4.06, -7.63, 8.68], [-11.45, -5.09, 8.88], [-4.69, -0.87, 10.09], [-13.13, -9.31, 10.08], [-10.56, -6.7, 10.36], [-2.17, -3.49, 10.36], [-4.73, -3.5, 12.98], [-13.09, -6.69, 12.98], [-10.58, -9.32, 13.22], [-2.15, -0.87, 13.22], [-3.82, -5.09, 14.47], [-11.68, -7.64, 14.64], [-11.23, -2.55, 14.64], [-8.91, 0.0, 14.82], [-10.58, -5.97, 16.07], [-2.15, -4.22, 16.07], [-4.73, -1.59, 16.31], [-13.09, -8.6, 16.31], [-10.55, -8.6, 18.9], [-2.18, -1.59, 18.9], [-4.69, -4.22, 19.14], [-13.13, -5.97, 19.14], [-6.36, 0.0, 20.39], [-3.6, -2.55, 20.57], [-4.04, -7.64, 20.57], [-11.46, -5.09, 20.74], [-4.69, -0.87, 21.99], [-13.13, -9.32, 21.99], [-10.55, -6.69, 22.23], [-2.18, -3.5, 22.23], [-4.94, -3.92, 25.37], [-3.76, -7.03, 25.5], [-10.58, -8.95, 25.04], [-2.47, -1.21, 24.97], [-4.32, -5.36, 27.23], [-11.89, -7.55, 26.56], [-11.83, -3.65, 25.28], [-9.06, -0.83, 26.14], [-9.48, -7.58, 28.51], [-11.4, -5.29, 27.42], [-2.91, -2.5, 28.55], [-12.83, -8.95, 28.53], [-9.65, -6.48, 43.45], [-9.65, -8.44, 43.05], [-4.56, -2.96, 42.62], [-2.86, -0.73, 42.15], [-7.95, -5.85, 42.49], [-9.65, -9.77, 41.24], [-2.86, -3.53, 40.32], [-7.95, -8.61, 40.29], [-9.65, -6.38, 40.07], [-4.56, -1.02, 39.53], [-4.56, -3.16, 38.86], [-7.95, -5.26, 38.09], [-7.95, -10.08, 37.63], [-9.65, -7.84, 37.42], [-2.86, -2.73, 37.38], [-7.95, -6.75, 36.39], [-4.56, -0.58, 35.41], [-9.65, -5.66, 35.37], [-4.56, -3.42, 35.15], [-7.95, -8.24, 34.66], [-2.87, -0.15, 33.9], [-2.88, -2.28, 33.27], [-9.68, -7.14, 32.71], [-7.95, -4.92, 32.51], [-9.67, -9.97, 32.35], [-6.24, -3.78, 31.56], [-7.85, -7.6, 30.55], [-4.56, -2.51, 30.61], [-9.03, -10.02, 29.29], [-9.68, -5.0, 29.68], [-6.26, -6.48, 43.45], [-6.26, -8.44, 43.05], [-11.35, -2.96, 42.62], [-9.65, -0.73, 42.15], [-4.56, -5.85, 42.49], [-6.26, -9.77, 41.24], [-9.65, -3.53, 40.32], [-4.56, -8.61, 40.29], [-6.26, -6.38, 40.07], [-1.16, -1.02, 39.53], [-11.35, -3.16, 38.86], [-4.56, -5.26, 38.09], [-14.74, -10.08, 37.63], [-6.25, -7.84, 37.42], [-9.65, -2.73, 37.38], [-4.56, -6.75, 36.39], [-1.16, -0.58, 35.41], [-6.25, -5.66, 35.37], [-11.35, -3.42, 35.15], [-4.54, -8.25, 34.71], [-9.66, -0.17, 33.94], [-9.66, -2.3, 33.26], [-6.16, -7.14, 32.72], [-4.55, -4.87, 32.49], [-6.25, -9.98, 32.42], [-2.86, -3.73, 31.54], [-4.5, -7.73, 30.37], [-1.24, -2.44, 30.64], [-9.22, -0.3, 30.07], [-6.25, -5.02, 29.68], [-13.04, -6.48, 43.45], [-13.05, -8.44, 43.05], [-7.95, -2.96, 42.62], [-6.25, -0.73, 42.15], [-11.35, -5.85, 42.49], [-13.05, -9.77, 41.24], [-6.26, -3.53, 40.32], [-11.35, -8.61, 40.29], [-13.04, -6.38, 40.07], [-7.95, -1.02, 39.53], [-7.95, -3.16, 38.86], [-11.35, -5.26, 38.09], [-11.35, -10.08, 37.63], [-13.04, -7.84, 37.42], [-6.25, -2.73, 37.38], [-11.35, -6.75, 36.39], [-7.95, -0.58, 35.41], [-2.86, -5.66, 35.37], [-7.95, -3.42, 35.15], [-11.35, -8.24, 34.68], [-6.23, -0.16, 33.91], [-6.24, -2.29, 33.26], [-13.06, -7.14, 32.66], [-11.35, -4.86, 32.51], [-13.05, -9.99, 32.47], [-9.7, -3.76, 31.55], [-11.34, -7.68, 30.45], [-7.98, -2.63, 30.71], [-6.47, -0.36, 30.12], [-2.82, -5.02, 29.71]], "largest_force_eV_per_A": 0.06}, "notes_on_the_results": {"warnings": ["The joined cell has rearranged, moving an atom of Se in GeAsSe by 2.5 Å and an atom of Al in Zr₃AlN by 1.6 Å, and another search could end elsewhere.", "The crystals have begun to react or mix, and the values include that. These atoms have lost at least half of their shortest bonds to their own crystal, and are bonded to the other: 1 Ge of GeAsSe (from Se to Al), 1 As of GeAsSe (from As to Zr), 3 Se of GeAsSe (from Ge to Al) and 1 Se of GeAsSe (from Ge to Zr)."]}, "run_times": ["structure search with the learned potential PET-MAD and D3 (186 atoms): 493 s on 16 vCPUs (AMD EPYC).", "r²SCAN+rVV10 potentials and edges of a bulk crystal in our DFT code (24 atoms): 32 s on 16 vCPUs (Intel Xeon).", "HSE06 band edges of a bulk crystal in our DFT code (24 atoms): 33 s on 60 vCPUs (Intel Xeon).", "r²SCAN+rVV10 relaxation of a slab in our DFT code, 7 runs (90 to 186 atoms): 46 to 1,720 s each on 16 vCPUs (AMD EPYC, Intel Xeon).", "r²SCAN+rVV10 single point of a slab in our DFT code, 3 runs (186 atoms): 444 to 650 s each on 60 vCPUs (Intel Xeon).", "r²SCAN+rVV10 single point of a slab in our DFT code, 4 runs (90 to 96 atoms): 84 to 136 s each on 16 vCPUs (AMD EPYC)."]}